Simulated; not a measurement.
{"material": "Fm-3m NdSe(100) on I-42m Ag₂ZnSnS₄(001)", "family": "metals on semiconductors and insulators", "design": {"substrate": "Ag2ZnSnS4", "film": "NdSe", "fit": 1}, "method": "One abrupt interface between two stoichiometric slabs in vacuum, at 0 K, with the film strained to the substrate. Indices are on the axes of each space group's standard setting. Each crystal was relaxed beforehand in r²SCAN+rVV10 in VASP. The learned potential PET-MAD ranked its faces and endings, and with D3 chose the arrangement, and but for magnetic metals and some other magnets set the film's thinning and inner displacements and each slab's far face, which DFT holds as they are. r²SCAN+rVV10 in our DFT code (PAW, 480 eV, dipole correction) relaxed up to 6 Å on each side of the interface, and the same atoms of each slab alone, for up to three pairs of endings. The values are those of the pair with the highest work of separation less the cost of its two cuts, which is the potential's less what the bare slabs gain in DFT. Band edges are those of the unstrained bulk crystals in HSE06, plus any spin–orbit shift from r²SCAN in VASP, lined up by the atoms' potentials in each slab's middle, and followed to the interface along any field there.", "check_against_measurements": {"summary": "The barriers were compared with published measurements on 249 pairs, whatever face was measured and with a pair's two barriers related by its measured gap, and were 0.45 eV off for electrons and 0.53 for holes (root mean square), with the largest misses on wide gaps. Their differences between two substrates under one metal beat predicting none, though for electrons only narrowly without the gaps of over 5 eV, but those between two metals on one substrate didn't: they were 0.44 eV off against 0.38, though 70% of those measured at 0.2 eV or more had the right sign. The works were compared with those of 62 pairs, mostly from liquid drops on ceramics or glass and then raised by 28% (the median by which the solid metals' calculated surface energies exceed their liquids' measured surface tensions), and were 0.76 J/m² too high on average, most of all on nitrides, SiC and diamond, and their differences were worse than predicting none (1.04 against 0.54 J/m²). The dipole is unchecked. Where two metals' barriers were calculated to differ by 0.65 eV or more, the measured difference was typically a third of that, so a ranking of metals is the calculation's, and may not hold in real contacts. The 25 electron barriers that were calculated at 0.6 eV or less, with 1.5 eV or more for holes, were 0.5 eV too low on average. About a fifth of the library was added after this comparison: most of its magnets, ordered alloys and semimetals, every crystal of over 24 atoms, and those with Pr, Nd or a noble gas. Eleven electron barriers with those metals, seven of them Cr's, were then 0.77 eV off, or 0.43 without Cr on BN, which was 2.2 eV too low. Three more were stopped unfinished.", "properties": {"electron barrier": {"bar": "missed, with an error in a change of substrate of 0.63 eV, against a bar of 0.40 and 1.31 for predicting no change", "least_change_taken_as_resolved": "0.65 eV"}, "hole barrier": {"bar": "missed, with an error in a change of substrate of 0.80 eV, against a bar of 0.40 and 1.71 for predicting no change", "least_change_taken_as_resolved": "0.8 eV"}}, "failed": {"a barrier's change between two metals on one substrate": "an error of 0.44 eV, against a bar of 0.40 and 0.38 for predicting no change", "work of separation": "an error in a change of 1.04 J/m², against a bar of 0.45 and 0.54 for predicting no change"}}, "warnings": ["The 4f electrons of Nd are held in the core, as for a trivalent atom, by pslibrary's PAW files with an added f projector that was set by agreement with VASP.", "Nothing tests how far the two crystals would react in time, or whether this interface could be grown. Other faces, endings or oxygen contents can give very different values."], "caution": "Some of these results are doubtful; see the notes after them.", "substrate": {"formula": "Ag2ZnSnS4", "space_group": "I-42m", "lattice_lengths_A": [5.451, 5.451, 12.152], "face": "(001)", "cells_in_the_ending": 1, "outer_planes_before_relaxing": "Ag, S₂ at 1.6 Å (the cut goes through a plane of Ag₂, and leaves it partly filled, with Ag)", "on_the_relaxed_bare_face": "each element's outermost atom lies at a depth of 0.0 Å for Ag, 0.4 Å for S, 1.8 Å for Zn and 1.9 Å for Sn", "hse06_gap_eV": 1.32, "r2scan_rvv10_gap_without_spin_orbit_coupling_eV": 0.64, "spin_orbit_coupling_included": true, "bare_ionisation_energy_eV": 5.62, "bare_electron_affinity_eV": 4.3}, "film": {"formula": "NdSe", "space_group": "Fm-3m", "lattice_lengths_A": [5.956, 5.956, 5.956], "face": "(100)", "cells_in_the_ending": 1, "outer_planes_before_relaxing": "NdSe, NdSe at 3.0 Å", "on_the_relaxed_bare_face": "each element's outermost atom lies at a depth of 0.0 Å for Se and 0.3 Å for Nd", "note": "The lattice lengths are the unstrained crystal's, and the bare levels the strained film's.", "bare_work_function_eV": 2.45}, "fit": "8 cells of NdSe(100) on 5 of Ag₂ZnSnS₄(001), with [010] along [120], in 148.5 Å² and 224 atoms; the film is strained by +2.3% and +2.3% in the plane and −0.4% along its normal", "values": {"electron_barrier_eV": 0.16, "hole_barrier_eV": 1.16, "work_of_separation_J_per_m2": 1.57, "shortest_distance_across_A": 2.65, "interface_dipole_eV": -2.01}, "standard_errors": {"electron_barrier_eV": 0.2, "hole_barrier_eV": 0.2, "interface_dipole_eV": 0.2}, "definitions": {"electron_barrier_eV": "The substrate's conduction edge less the Fermi level.", "hole_barrier_eV": "The Fermi level less the substrate's valence edge.", "work_of_separation_J_per_m2": "The energy to part the interface into two relaxed slabs, with the film still strained.", "shortest_distance_across_A": "The shortest distance between an atom of the substrate and one of the film.", "interface_dipole_eV": "How far joining raises the film's levels against the substrate's, from where a common vacuum level puts them.", "standard_errors": "Rough allowances for tied endings, a field in a slab, charge in r²SCAN's bands or a semimetal's gap on the k-mesh. They aren't statistical, and leave out the method's own error."}, "search": ["the learned potential PET-MAD, with D3's dispersion, relaxed 32 placings, and has a work of separation of 1.55 J/m² for this one", "Ag₂ZnSnS₄ ends, before relaxing and in one cell of its face, in Ag, S₂ at 1.6 Å (the cut goes through a plane of Ag₂, and leaves it partly filled, with Ag)", "NdSe ends, before relaxing and in one cell of its face, in NdSe, NdSe at 3.0 Å", "the potential has no spin, and was given La in place of Nd"], "other_endings": [], "bonding": "shortest distance across 2.65 Å (Nd–S, the film's atom first); contacts within 1.17 times their covalent radii and 0.7 Å of both atoms' shortest: Nd–S 11.4 per nm² at 2.65–3.12 Å, Se–Ag 2.7 per nm² at 2.70–3.03 Å, Nd–Ag 5.4 per nm² at 3.08–3.48 Å", "structure": {"cell_A": [[5.451, 10.901, 0.0], [-10.901, 5.451, 0.0], [0.0, 0.0, 48.0]], "symbols": "Ag S S Zn Sn S S Ag Ag S S Zn Sn S S Ag Ag S S Zn Sn S S Ag Ag S S Zn Sn S S Ag Ag S S Zn Sn S S Ag Ag S S Zn Sn S S Ag Ag S S Zn Sn S S Ag Ag S S Zn Sn S S Ag Ag S S Zn Sn S S Ag Ag S S Zn Sn S S Ag Ag S S Zn Sn S S Ag Ag S S Zn Sn S S Ag Ag S S Zn Sn S S Ag Ag S S Zn Sn S S Ag Ag S S Zn Sn S S Ag Ag S S Zn Sn S S Ag Ag S S Zn Sn S S Ag Ag S S Zn Sn S S Ag Ag S S Zn Sn S S Ag Ag S S Zn Sn S S Ag Nd Se Nd Se Nd Se Nd Se Nd Se Nd Se Nd Se Nd Se Nd Se Nd Se Nd Se Nd Se Nd Se Nd Se Nd Se Nd Se Nd Se Nd Se Nd Se Nd Se Nd Se Nd Se Nd Se Nd Se Nd Se Nd Se Nd Se Nd Se Nd Se Nd Se Nd Se Nd Se", "substrate_atoms": 160, "positions_from_the_learned_potential_A": [[-2.73, 5.46, 7.0], [-4.32, 7.08, 7.41], [-1.14, 9.29, 7.41], [-2.73, 8.18, 8.8], [-5.45, 5.45, 8.86], [-1.43, 6.85, 10.25], [-4.03, 9.52, 10.25], [-5.45, 8.18, 11.89], [-2.73, 5.45, 11.89], [-1.33, 9.57, 13.53], [-4.12, 6.78, 13.53], [-5.45, 5.45, 14.93], [-2.73, 8.18, 14.93], [-4.12, 9.57, 16.32], [-1.33, 6.78, 16.32], [-2.73, 5.45, 17.96], [-5.45, 8.18, 17.96], [-4.05, 6.85, 19.6], [-1.4, 9.5, 19.6], [-2.73, 8.18, 21.0], [-5.45, 5.45, 21.0], [-1.4, 6.85, 22.4], [-4.05, 9.5, 22.4], [-5.45, 8.18, 24.04], [-2.73, 5.45, 24.04], [-1.27, 9.6, 25.77], [-3.93, 6.85, 25.68], [-5.18, 5.45, 27.0], [-1.84, 7.5, 26.91], [-4.12, 10.21, 28.78], [-0.81, 4.97, 29.43], [-0.46, 8.15, 29.24], [-2.73, 10.91, 7.0], [-4.32, 12.53, 7.41], [-6.59, 3.84, 7.41], [-2.73, 13.63, 8.8], [-5.45, 10.91, 8.86], [-1.43, 12.3, 10.25], [-4.03, 14.97, 10.25], [-5.45, 13.63, 11.89], [-2.73, 10.9, 11.89], [-6.78, 4.12, 13.53], [-4.12, 12.23, 13.53], [-5.45, 10.9, 14.93], [-2.73, 13.63, 14.93], [-4.12, 15.02, 16.32], [-1.33, 12.23, 16.32], [-2.73, 10.9, 17.96], [-5.45, 13.63, 17.96], [-4.05, 12.3, 19.6], [-6.85, 4.05, 19.6], [-2.73, 13.63, 21.0], [-5.45, 10.9, 21.0], [-1.4, 12.3, 22.4], [-4.05, 14.96, 22.4], [-5.45, 13.63, 24.04], [-2.73, 10.9, 24.04], [-6.69, 4.22, 25.66], [-4.04, 12.35, 25.64], [-4.95, 10.53, 26.67], [-2.21, 13.31, 27.06], [-4.12, 14.81, 28.48], [-0.36, 11.1, 29.29], [-0.68, 13.56, 29.26], [-8.19, 5.46, 7.0], [-9.77, 7.08, 7.41], [-6.59, 9.29, 7.41], [-8.18, 8.18, 8.8], [-0.0, 0.0, 8.86], [-6.88, 6.85, 10.25], [1.42, 4.07, 10.25], [0.0, 2.73, 11.89], [-8.18, 5.45, 11.89], [-6.78, 9.57, 13.53], [-9.57, 6.78, 13.53], [-10.9, 5.45, 14.93], [-8.18, 8.18, 14.93], [1.33, 4.12, 16.32], [-6.78, 6.78, 16.32], [-8.18, 5.45, 17.96], [0.0, 2.73, 17.96], [-9.5, 6.85, 19.6], [-6.85, 9.5, 19.6], [-8.18, 8.18, 21.0], [-10.9, 5.45, 21.0], [-6.85, 6.85, 22.4], [1.4, 4.05, 22.4], [0.0, 2.73, 24.04], [-8.18, 5.45, 24.04], [-6.77, 9.61, 25.7], [-9.84, 6.56, 25.64], [-5.06, 15.4, 26.36], [-7.54, 7.31, 26.66], [-9.04, 8.54, 28.56], [-5.62, 6.87, 29.0], [-3.2, 7.74, 29.28], [2.72, 5.46, 7.0], [1.13, 7.08, 7.41], [4.31, 9.29, 7.41], [2.72, 8.18, 8.8], [-0.0, 5.45, 8.86], [-6.88, 12.3, 10.25], [1.42, 9.52, 10.25], [0.0, 8.18, 11.89], [-8.18, 10.9, 11.89], [4.12, 9.57, 13.53], [1.33, 6.78, 13.53], [0.0, 5.45, 14.93], [2.73, 8.18, 14.93], [1.33, 9.57, 16.32], [-6.78, 12.23, 16.32], [-8.18, 10.9, 17.96], [0.0, 8.18, 17.96], [1.4, 6.85, 19.6], [4.05, 9.5, 19.6], [2.73, 8.18, 21.0], [0.0, 5.45, 21.0], [-6.85, 12.3, 22.4], [1.4, 9.5, 22.4], [0.0, 8.18, 24.04], [-8.18, 10.9, 24.04], [3.86, 9.41, 25.61], [0.31, 6.4, 26.04], [0.23, 4.51, 27.43], [2.83, 7.2, 26.56], [1.83, 8.83, 28.38], [-7.43, 11.51, 28.93], [-5.21, 12.64, 29.03], [2.72, 10.91, 7.0], [1.13, 12.53, 7.41], [-1.14, 3.84, 7.41], [-2.73, 2.73, 8.8], [-0.0, 10.91, 8.86], [-1.43, 1.4, 10.25], [-4.03, 4.07, 10.25], [-5.45, 2.73, 11.89], [2.73, 10.9, 11.89], [-1.33, 4.12, 13.53], [1.33, 12.23, 13.53], [0.0, 10.9, 14.93], [-2.73, 2.73, 14.93], [-4.12, 4.12, 16.32], [-1.33, 1.33, 16.32], [2.73, 10.9, 17.96], [-5.45, 2.73, 17.96], [1.4, 12.3, 19.6], [-1.4, 4.05, 19.6], [-2.73, 2.73, 21.0], [0.0, 10.9, 21.0], [-1.4, 1.4, 22.4], [-4.05, 4.05, 22.4], [-5.45, 2.73, 24.04], [2.73, 10.9, 24.04], [-1.43, 3.78, 25.9], [1.16, 12.04, 25.84], [0.43, 10.31, 27.19], [-2.86, 2.45, 27.25], [-4.21, 4.03, 28.6], [-1.83, 1.23, 29.07], [-10.33, 6.39, 28.29], [-2.54, 3.77, 40.71], [-5.26, 5.14, 41.0], [-5.26, 5.13, 37.85], [-2.54, 3.77, 37.81], [-2.58, 3.73, 34.86], [-5.28, 5.17, 34.68], [-5.24, 5.27, 31.21], [-2.72, 3.66, 31.95], [0.19, 9.22, 40.71], [-2.53, 10.59, 41.0], [-2.54, 10.58, 37.85], [0.19, 9.22, 37.81], [0.19, 9.19, 34.86], [-2.51, 10.6, 34.68], [-2.46, 10.59, 31.05], [0.21, 9.07, 31.91], [4.28, 10.59, 40.71], [1.55, 11.95, 41.0], [1.55, 11.95, 37.85], [4.28, 10.59, 37.81], [4.26, 10.58, 34.8], [1.52, 11.91, 34.66], [1.58, 11.82, 31.17], [4.25, 10.48, 31.81], [-7.99, 6.5, 40.71], [0.19, 2.41, 41.0], [0.19, 2.41, 37.85], [-7.99, 6.5, 37.81], [-8.0, 6.54, 34.77], [0.17, 2.41, 34.7], [0.08, 2.71, 30.89], [-8.05, 6.57, 31.74], [1.55, 5.13, 40.71], [-1.17, 6.5, 41.0], [-1.17, 6.5, 37.85], [1.55, 5.13, 37.81], [1.59, 5.11, 34.83], [-1.17, 6.45, 34.78], [-1.18, 6.33, 31.69], [1.71, 5.12, 31.92], [-5.26, 11.95, 40.71], [2.92, 7.86, 41.0], [2.92, 7.86, 37.85], [-5.26, 11.95, 37.81], [-5.25, 11.95, 34.8], [2.93, 7.85, 34.73], [2.84, 7.79, 30.93], [-5.18, 12.02, 31.82], [-1.17, 13.31, 40.71], [-3.9, 14.67, 41.0], [-3.9, 14.67, 37.85], [-1.17, 13.31, 37.81], [-1.18, 13.33, 34.84], [-3.9, 14.7, 34.68], [-3.94, 14.8, 31.39], [-1.24, 13.44, 31.85], [-3.9, 7.86, 40.71], [-6.62, 9.22, 41.0], [-6.62, 9.22, 37.85], [-3.9, 7.86, 37.81], [-3.89, 7.88, 34.86], [-6.6, 9.23, 34.78], [-6.58, 9.25, 30.23], [-3.85, 7.94, 31.92]], "relaxed_positions_A": [[-2.73, 5.46, 7.0], [-4.32, 7.08, 7.41], [-1.14, 9.29, 7.41], [-2.73, 8.18, 8.8], [-5.45, 5.45, 8.86], [-1.43, 6.85, 10.25], [-4.03, 9.52, 10.25], [-5.45, 8.18, 11.89], [-2.73, 5.45, 11.89], [-1.33, 9.57, 13.53], [-4.12, 6.78, 13.53], [-5.45, 5.45, 14.93], [-2.73, 8.18, 14.93], [-4.12, 9.57, 16.32], [-1.33, 6.78, 16.32], [-2.73, 5.45, 17.96], [-5.45, 8.18, 17.96], [-4.05, 6.85, 19.6], [-1.4, 9.5, 19.6], [-2.73, 8.18, 21.0], [-5.45, 5.45, 21.0], [-1.4, 6.85, 22.4], [-4.05, 9.5, 22.4], [-5.45, 8.18, 24.04], [-2.73, 5.45, 24.04], [-1.15, 9.58, 25.81], [-4.01, 6.9, 25.64], [-5.23, 5.34, 26.71], [-1.66, 7.24, 26.73], [-4.23, 10.28, 28.88], [-0.8, 4.93, 29.31], [-0.49, 8.29, 29.13], [-2.73, 10.91, 7.0], [-4.32, 12.53, 7.41], [-6.59, 3.84, 7.41], [-2.73, 13.63, 8.8], [-5.45, 10.91, 8.86], [-1.43, 12.3, 10.25], [-4.03, 14.97, 10.25], [-5.45, 13.63, 11.89], [-2.73, 10.9, 11.89], [-6.78, 4.12, 13.53], [-4.12, 12.23, 13.53], [-5.45, 10.9, 14.93], [-2.73, 13.63, 14.93], [-4.12, 15.02, 16.32], [-1.33, 12.23, 16.32], [-2.73, 10.9, 17.96], [-5.45, 13.63, 17.96], [-4.05, 12.3, 19.6], [-6.85, 4.05, 19.6], [-2.73, 13.63, 21.0], [-5.45, 10.9, 21.0], [-1.4, 12.3, 22.4], [-4.05, 14.96, 22.4], [-5.45, 13.63, 24.04], [-2.73, 10.9, 24.04], [-6.81, 4.1, 25.62], [-4.0, 12.31, 25.65], [-5.01, 10.58, 26.75], [-2.33, 13.32, 27.19], [-4.23, 14.84, 28.52], [-0.27, 11.14, 29.25], [-0.47, 13.58, 29.18], [-8.19, 5.46, 7.0], [-9.77, 7.08, 7.41], [-6.59, 9.29, 7.41], [-8.18, 8.18, 8.8], [-0.0, 0.0, 8.86], [-6.88, 6.85, 10.25], [1.42, 4.07, 10.25], [0.0, 2.73, 11.89], [-8.18, 5.45, 11.89], [-6.78, 9.57, 13.53], [-9.57, 6.78, 13.53], [-10.9, 5.45, 14.93], [-8.18, 8.18, 14.93], [1.33, 4.12, 16.32], [-6.78, 6.78, 16.32], [-8.18, 5.45, 17.96], [0.0, 2.73, 17.96], [-9.5, 6.85, 19.6], [-6.85, 9.5, 19.6], [-8.18, 8.18, 21.0], [-10.9, 5.45, 21.0], [-6.85, 6.85, 22.4], [1.4, 4.05, 22.4], [0.0, 2.73, 24.04], [-8.18, 5.45, 24.04], [-6.74, 9.57, 25.74], [-9.75, 6.63, 25.67], [-5.16, 15.55, 26.36], [-7.42, 7.34, 26.82], [-8.96, 8.53, 28.68], [-5.6, 7.03, 29.13], [-3.13, 7.79, 29.13], [2.72, 5.46, 7.0], [1.13, 7.08, 7.41], [4.31, 9.29, 7.41], [2.72, 8.18, 8.8], [-0.0, 5.45, 8.86], [-6.88, 12.3, 10.25], [1.42, 9.52, 10.25], [0.0, 8.18, 11.89], [-8.18, 10.9, 11.89], [4.12, 9.57, 13.53], [1.33, 6.78, 13.53], [0.0, 5.45, 14.93], [2.73, 8.18, 14.93], [1.33, 9.57, 16.32], [-6.78, 12.23, 16.32], [-8.18, 10.9, 17.96], [0.0, 8.18, 17.96], [1.4, 6.85, 19.6], [4.05, 9.5, 19.6], [2.73, 8.18, 21.0], [0.0, 5.45, 21.0], [-6.85, 12.3, 22.4], [1.4, 9.5, 22.4], [0.0, 8.18, 24.04], [-8.18, 10.9, 24.04], [3.84, 9.38, 25.54], [1.13, 6.31, 25.87], [0.53, 4.66, 27.42], [3.25, 7.25, 26.88], [1.93, 8.81, 28.54], [-7.51, 11.38, 29.29], [-5.4, 12.72, 28.97], [2.72, 10.91, 7.0], [1.13, 12.53, 7.41], [-1.14, 3.84, 7.41], [-2.73, 2.73, 8.8], [-0.0, 10.91, 8.86], [-1.43, 1.4, 10.25], [-4.03, 4.07, 10.25], [-5.45, 2.73, 11.89], [2.73, 10.9, 11.89], [-1.33, 4.12, 13.53], [1.33, 12.23, 13.53], [0.0, 10.9, 14.93], [-2.73, 2.73, 14.93], [-4.12, 4.12, 16.32], [-1.33, 1.33, 16.32], [2.73, 10.9, 17.96], [-5.45, 2.73, 17.96], [1.4, 12.3, 19.6], [-1.4, 4.05, 19.6], [-2.73, 2.73, 21.0], [0.0, 10.9, 21.0], [-1.4, 1.4, 22.4], [-4.05, 4.05, 22.4], [-5.45, 2.73, 24.04], [2.73, 10.9, 24.04], [-1.27, 3.93, 25.9], [1.31, 12.14, 25.87], [0.59, 10.31, 27.17], [-2.77, 2.65, 27.26], [-4.23, 4.24, 28.48], [-1.86, 1.32, 29.08], [-10.36, 6.49, 28.28], [-2.56, 3.79, 40.54], [-5.28, 5.16, 40.83], [-5.28, 5.15, 37.68], [-2.56, 3.79, 37.64], [-2.59, 3.76, 34.75], [-5.3, 5.19, 34.56], [-5.25, 5.32, 31.18], [-2.73, 3.75, 31.87], [0.17, 9.24, 40.54], [-2.56, 10.61, 40.83], [-2.56, 10.6, 37.68], [0.17, 9.24, 37.64], [0.17, 9.22, 34.78], [-2.52, 10.62, 34.59], [-2.41, 10.49, 30.93], [0.25, 9.14, 31.93], [4.26, 10.61, 40.54], [1.53, 11.97, 40.83], [1.53, 11.97, 37.68], [4.25, 10.61, 37.64], [4.25, 10.6, 34.72], [1.51, 11.94, 34.54], [1.59, 11.82, 31.17], [4.26, 10.52, 31.77], [-8.01, 6.52, 40.54], [0.17, 2.43, 40.83], [0.17, 2.43, 37.68], [-8.01, 6.52, 37.64], [-8.02, 6.56, 34.69], [0.14, 2.43, 34.58], [0.03, 2.77, 30.85], [-8.09, 6.54, 31.74], [1.53, 5.16, 40.54], [-1.19, 6.52, 40.83], [-1.19, 6.52, 37.68], [1.53, 5.16, 37.64], [1.55, 5.13, 34.76], [-1.2, 6.49, 34.64], [-1.19, 6.45, 31.49], [1.54, 5.14, 31.94], [-5.28, 11.97, 40.54], [2.89, 7.88, 40.83], [2.89, 7.88, 37.68], [-5.28, 11.97, 37.64], [-5.26, 11.97, 34.74], [2.91, 7.87, 34.6], [2.85, 7.77, 31.11], [-5.14, 12.04, 31.86], [-1.2, 13.33, 40.54], [-3.92, 14.7, 40.83], [-3.92, 14.69, 37.68], [-1.2, 13.33, 37.64], [-1.19, 13.35, 34.73], [-3.91, 14.72, 34.58], [-3.98, 14.77, 31.4], [-1.27, 13.46, 31.76], [-3.92, 7.88, 40.54], [-6.64, 9.24, 40.83], [-6.65, 9.24, 37.68], [-3.92, 7.88, 37.64], [-3.91, 7.91, 34.78], [-6.63, 9.26, 34.64], [-6.55, 9.2, 30.54], [-3.88, 7.96, 31.94]], "largest_force_eV_per_A": 0.077}, "notes_on_the_results": {"known_limit": "Against measurements of liquid metals on crystals with a gap, this method's works of separation did worse than predicting no change. They are those of ideal, clean faces, and can be many times the measured ones, above all on diamond, SiC and nitrides. Our DFT code often warns that a k-mesh, which is shifted off Γ, lacks the crystal's symmetry. For 107 bulk crystals with that warning, the HSE06 gaps were within 0.1 eV of VASP's. Its effect on the slabs is untested. ", "warnings": ["Ag₂ZnSnS₄'s bare levels, and so the dipole, are those of its partly filled plane, and may be far from a real surface's. So may the line-up, where the crystals hardly bond.", "The Fermi level has reached r²SCAN's own conduction band, whose carriers hold it back, so the barriers are less sure. The edges are read just behind the relaxed atoms.", "The joined cell has rearranged, moving an atom of Ag in Ag₂ZnSnS₄ by 2.6 Å, and another search could end elsewhere.", "The crystals have begun to react or mix, and the values include that. These atoms have lost at least half of their shortest bonds to their own crystal, and are bonded to the other: 1 S of Ag₂ZnSnS₄ (from Ag to Nd)."]}, "run_times": ["structure search with the learned potential PET-MAD and D3 (224 atoms): 791 s on 16 vCPUs (AMD EPYC).", "r²SCAN+rVV10 potentials and edges of a bulk crystal in our DFT code (8 atoms): 5 s on 16 vCPUs (AMD EPYC).", "HSE06 band edges of a bulk crystal in our DFT code (8 atoms): 12 s on 16 vCPUs (AMD EPYC).", "r²SCAN+rVV10 relaxation of a slab in our DFT code, 3 runs (64 to 224 atoms): 221 to 1,465 s each on 16 vCPUs (AMD EPYC, Intel Xeon).", "r²SCAN+rVV10 single point of a slab in our DFT code, 3 runs (64 to 224 atoms): 45 to 503 s each on 16 vCPUs (AMD EPYC, Intel Xeon)."]}